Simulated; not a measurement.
{"formula": "BaBi2Al4O12", "space_group": "I4/m", "property": "lattice thermal conductivity", "of": {"temperature_K": 600}, "method": {"name": "the phonons' Boltzmann equation with three-phonon, four-phonon and isotope scattering, and wave-like tunnelling between branches, on forces from r²SCAN", "program": "The DFT code, phono3py 4.13 and FourPhonon 1.3, with our own scripts for the force constants", "known_error": "In our test of r²SCAN near 300 K on 44 crystals that are bonded in three dimensions, it lay typically 13% above single crystals' measured values and 50% above polycrystals', and one in ten was off by a factor of 2."}, "notes": ["The crystal is taken as perfectly ordered, and any mixing of its elements on one kind of site, as in a solid solution, would usually lower the conductivity, and greatly if their masses differ widely.", "The conductivity is a mean over directions, for the perfect lattice as it is at 0 K, whether or not that survives to this temperature.", "The force constants were fitted to the forces in 38 randomly displaced supercells, with Born charges found by perturbation theory with r²SCAN.", "The strongest bonds set the cubic forces' share, which says little of a loosely held atom.", "The carriers' medians are weighted by the heat that each mode carries, and that of the free path needn't be the product of the other two. These medians follow whichever modes still carry the heat, so more scattering can raise them.", "Branches are counted from the lowest at each wavevector.", "The phonons' mesh has 90 wavevectors, and a listed mode's share of the heat is that of all its equivalent wavevectors together. The modes nearest Γ also stand for the longer waves that the mesh misses, so their shares, and those of the lowest frequencies, depend on the mesh.", "Tunnelling between branches is in the conductivity, and is left out of the shares of the heat and of the medians.", "An element's sites are numbered in the order in which the structure lists them.", "Wavevectors q are in the reciprocal axes of the conventional cell.", "The vibrations are calculated without spin–orbit coupling, which can shift them with such heavy atoms.", "The remaining notes are on the crystal's structure and ground state.", "The gap in r²SCAN is typically 20 to 30% too narrow, by our tests."], "values": {"conductivity_W_per_m_K": 2.6, "conductivity_by_axis_W_per_m_K": {"a": 2.3, "b": 2.3, "c": 3.1}, "isotopically_pure_conductivity_W_per_m_K": 2.6, "conductivity_in_100_nm_grains_W_per_m_K": 2.1, "conductivity_by_axis_within_one_100_nm_grain_W_per_m_K": {"a": 1.9, "b": 1.9, "c": 2.6}, "frequency_below_which_heat_is_carried_in_100_nm_grains_cm-1": {"50%": 59, "90%": 307}, "percent_of_heat_by_the_lowest_three_branches_in_100_nm_grains": 58, "lattice_thermal_diffusivity_mm2_per_s": 0.81, "isochoric_heat_capacity_MJ_per_m3_K": 3.17, "heat_carriers": {"median_free_path_nm": 25, "median_speed_km_per_s": 2.9, "median_lifetime_ps": 8.9, "percent_of_heat_capacity_that_carries_half_the_heat": 0.45}, "frequency_below_which_heat_is_carried_cm-1": {"50%": 48, "90%": 237}, "percent_of_heat_by_frequency_cm-1": {"0 to 50": 54, "50 to 100": 23, "100 to 150": 10, "150 to 200": 3, "200 to 250": 2, "250 to 300": 1, "300 to 350": 2, "350 to 400": 1, "over 400": 5}, "percent_of_heat_by_branch": {"1": 37, "2": 22, "3": 7, "4": 2, "5": 2, "6": 1, "7 to 114": 29}, "modes_that_carry_the_most_heat": [{"branch": 1, "at": "q = (1/3, 0, 0)", "equivalent_wavevectors": 4, "frequency_cm-1": 34, "speed_km_per_s": 4.2, "lifetime_ps": 12, "percent_of_heat": 9.1}, {"branch": 1, "at": "q = (1/3, 0, 1/5)", "equivalent_wavevectors": 8, "frequency_cm-1": 41, "speed_km_per_s": 3.4, "lifetime_ps": 11, "percent_of_heat": 8.6}, {"branch": 2, "at": "q = (1/3, 0, 0)", "equivalent_wavevectors": 4, "frequency_cm-1": 39, "speed_km_per_s": 2.9, "lifetime_ps": 15, "percent_of_heat": 5.9}, {"branch": 1, "at": "q = (1/3, 1/3, 1/5)", "equivalent_wavevectors": 8, "frequency_cm-1": 46, "speed_km_per_s": 3.2, "lifetime_ps": 9.1, "percent_of_heat": 5.9}, {"branch": 2, "at": "q = (1/3, 0, 1/5)", "equivalent_wavevectors": 8, "frequency_cm-1": 47, "speed_km_per_s": 2.9, "lifetime_ps": 9.8, "percent_of_heat": 5.7}, {"branch": 1, "at": "q = (1/3, 1/3, 0)", "equivalent_wavevectors": 4, "frequency_cm-1": 38, "speed_km_per_s": 3.6, "lifetime_ps": 12, "percent_of_heat": 5.6}, {"branch": 1, "at": "q = (0, 0, 1/5)", "equivalent_wavevectors": 2, "frequency_cm-1": 27, "speed_km_per_s": 3.5, "lifetime_ps": 26, "percent_of_heat": 3.9}, {"branch": 2, "at": "q = (0, 0, 1/5)", "equivalent_wavevectors": 2, "frequency_cm-1": 27, "speed_km_per_s": 3.5, "lifetime_ps": 26, "percent_of_heat": 3.9}], "heat_capacity_weighted_anharmonic_linewidth_percent_of_frequency": 2.8, "cubic_forces_at_classical_thermal_displacements_percent_of_harmonic": 19, "four_phonon_percent_of_heat_carrying_phonons_scattering": 11, "tunnelling_percent_of_conductivity": 24}, "structure": {"cell": {"a": 10.027, "c": 9.006}, "sites": [["Ba", "4e", 0, 0, 0.2158], ["Bi", "8h", 0.1562, 0.3523, 0], ["Al", "16i", 0.1506, 0.6693, 0.166], ["O", "8h", 0.1435, 0.8008, 0], ["O", "8h", 0.152, 0.5573, 0], ["O", "16i", 0.0345, 0.3277, 0.1855], ["O", "16i", 0.1589, 0.7988, 0.3279]], "relaxed_in": "r²SCAN", "starting_structure": "a guess, made by putting other elements into another crystal's structure, and relaxing or resizing it with learned potentials"}, "ground_state": {"method": "r²SCAN", "program": "dft", "energy_above_hull_meV_per_atom": 11, "magnetic_order": "none"}, "notes_on_the_results": {"notes": ["The conductivity would be 18% higher without four-phonon scattering, and unchanged in the relaxation-time approximation.", "Our own correction for the longest sound waves, which phono3py's mesh samples poorly, gives 15% of the conductivity.", "The grains' walls are taken to scatter every phonon. The conductivity in grains includes 0.63 W/(m K) of tunnelling, which was calculated again with the walls' scattering added to the modes' widths. The values by axis within one grain include tunnelling.", "Tunnelling isn't calculated again for the mean values without four-phonon scattering and with one isotope of each element, but is held at 0.63 W/(m K).", "By the fitted force constants, the lowest optical mode at Γ is 62 cm⁻¹, moving the atoms mostly along c, with 84% of its kinetic energy on Ba; and the lowest mode of the waves that double the cell, at q = (1/2, 1/2, 0), is 55 cm⁻¹, moving the atoms mostly perpendicular to c, with 60% of its kinetic energy on Bi, 27% on O (13% on O3) and 12% on Al. A mode can be low because its atoms are heavy, so these shares needn't show which atom is held most loosely.", "A separate calculation of its harmonic spectrum, by frozen waves, found no imaginary mode at its own wavevectors."]}, "run_times": {"this_property": ["Drawing of randomly displaced supercells: 4 s on 4 vCPUs (Intel Xeon).", "r²SCAN single point, 42 runs: from 10 s (114 atoms, 2 k-points) to 63 s (114 atoms, 2×2×2 k-mesh) on 16 vCPUs, summing to 16 min.", "r²SCAN DFPT permittivity and Born charges with their ground state (38 atoms, 32 k-points, further k-points of its own for the field's response): 39 s on 16 vCPUs (AMD EPYC).", "phono3py and FourPhonon, phonon Boltzmann transport with three-phonon scattering and randomly sampled four-phonon processes, after a fit of force constants to given forces (38 atoms, 90 three-phonon q-points): 4.2 min on 16 vCPUs (AMD EPYC).", "Together these used 5.5 vCPU-hours."]}}